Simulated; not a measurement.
{"material": "Fm-3m ScSe(100) on I-42m Cu₂CdGeSe₄(001)", "family": "metals on semiconductors and insulators", "design": {"substrate": "Cu2CdGeSe4", "film": "ScSe", "fit": 1}, "method": "One abrupt interface between two stoichiometric slabs in vacuum, at 0 K, with the film strained to the substrate. Indices are on the axes of each space group's standard setting. Each crystal was relaxed beforehand in r²SCAN+rVV10 in VASP. The learned potential PET-MAD ranked its faces and endings, and with D3 chose the arrangement, and but for magnetic metals and some other magnets set the film's thinning and inner displacements and each slab's far face, which DFT holds as they are. r²SCAN+rVV10 in our DFT code (PAW, 480 eV, dipole correction) relaxed up to 6 Å on each side of the interface, and the same atoms of each slab alone, for up to three pairs of endings. The values are those of the pair with the highest work of separation less the cost of its two cuts, which is the potential's less what the bare slabs gain in DFT. Band edges are those of the unstrained bulk crystals in HSE06, plus any spin–orbit shift from r²SCAN in VASP, lined up by the atoms' potentials in each slab's middle, and followed to the interface along any field there.", "check_against_measurements": {"summary": "The barriers were compared with published measurements on 249 pairs, whatever face was measured and with a pair's two barriers related by its measured gap, and were 0.45 eV off for electrons and 0.53 for holes (root mean square), with the largest misses on wide gaps. Their differences between two substrates under one metal beat predicting none, though for electrons only narrowly without the gaps of over 5 eV, but those between two metals on one substrate didn't: they were 0.44 eV off against 0.38, though 70% of those measured at 0.2 eV or more had the right sign. The works were compared with those of 62 pairs, mostly from liquid drops on ceramics or glass and then raised by 28% (the median by which the solid metals' calculated surface energies exceed their liquids' measured surface tensions), and were 0.76 J/m² too high on average, most of all on nitrides, SiC and diamond, and their differences were worse than predicting none (1.04 against 0.54 J/m²). The dipole is unchecked. Where two metals' barriers were calculated to differ by 0.65 eV or more, the measured difference was typically a third of that, so a ranking of metals is the calculation's, and may not hold in real contacts. The 25 electron barriers that were calculated at 0.6 eV or less, with 1.5 eV or more for holes, were 0.5 eV too low on average. About a fifth of the library was added after this comparison: most of its magnets, ordered alloys and semimetals, every crystal of over 24 atoms, and those with Pr, Nd or a noble gas. Eleven electron barriers with those metals, seven of them Cr's, were then 0.77 eV off, or 0.43 without Cr on BN, which was 2.2 eV too low. Three more were stopped unfinished.", "properties": {"electron barrier": {"bar": "missed, with an error in a change of substrate of 0.63 eV, against a bar of 0.40 and 1.31 for predicting no change", "least_change_taken_as_resolved": "0.65 eV"}, "hole barrier": {"bar": "missed, with an error in a change of substrate of 0.80 eV, against a bar of 0.40 and 1.71 for predicting no change", "least_change_taken_as_resolved": "0.8 eV"}}, "failed": {"a barrier's change between two metals on one substrate": "an error of 0.44 eV, against a bar of 0.40 and 0.38 for predicting no change", "work of separation": "an error in a change of 1.04 J/m², against a bar of 0.45 and 0.54 for predicting no change"}}, "warnings": ["Nothing tests how far the two crystals would react in time, or whether this interface could be grown. Other faces, endings or oxygen contents can give very different values."], "caution": "Some of these results are doubtful; see the notes after them.", "substrate": {"formula": "Cu2CdGeSe4", "space_group": "I-42m", "lattice_lengths_A": [5.754, 5.754, 11.037], "face": "(001)", "cells_in_the_ending": 1, "outer_planes_before_relaxing": "Cu, Se₂ at 1.3 Å, CdGe at 2.8 Å (the cut goes through a plane of Cu₂, and leaves it partly filled, with Cu)", "on_the_relaxed_bare_face": "each element's outermost atom lies at a depth of 0.0 Å for Cu, 0.1 Å for Se, 1.5 Å for Cd and 1.6 Å for Ge", "hse06_gap_eV": 0.83, "r2scan_rvv10_gap_without_spin_orbit_coupling_eV": 0.17, "spin_orbit_coupling_included": true, "bare_ionisation_energy_eV": 5.3, "bare_electron_affinity_eV": 4.47}, "film": {"formula": "ScSe", "space_group": "Fm-3m", "lattice_lengths_A": [5.454, 5.454, 5.454], "face": "(100)", "cells_in_the_ending": 1, "outer_planes_before_relaxing": "ScSe, ScSe at 2.7 Å", "on_the_relaxed_bare_face": "each element's outermost atom lies at a depth of 0.0 Å for Se and 0.5 Å for Sc", "note": "The lattice lengths are the unstrained crystal's, and the bare levels the strained film's.", "bare_work_function_eV": 3.09}, "fit": "9 cells of ScSe(100) on 4 of Cu₂CdGeSe₄(001), with [01-1] along [100], in 132.4 Å² and 218 atoms; the film is strained by −0.5% and −0.5% in the plane and +0.4% along its normal", "values": {"electron_barrier_eV": 0.23, "hole_barrier_eV": 0.6, "work_of_separation_J_per_m2": 0.73, "shortest_distance_across_A": 2.52, "interface_dipole_eV": -1.62}, "standard_errors": {"electron_barrier_eV": 0.2, "hole_barrier_eV": 0.2, "interface_dipole_eV": 0.2}, "definitions": {"electron_barrier_eV": "The substrate's conduction edge less the Fermi level.", "hole_barrier_eV": "The Fermi level less the substrate's valence edge.", "work_of_separation_J_per_m2": "The energy to part the interface into two relaxed slabs, with the film still strained.", "shortest_distance_across_A": "The shortest distance between an atom of the substrate and one of the film.", "interface_dipole_eV": "How far joining raises the film's levels against the substrate's, from where a common vacuum level puts them.", "standard_errors": "Rough allowances for tied endings, a field in a slab, charge in r²SCAN's bands or a semimetal's gap on the k-mesh. They aren't statistical, and leave out the method's own error."}, "search": ["the learned potential PET-MAD, with D3's dispersion, relaxed 32 placings, and has a work of separation of 0.74 J/m² for this one", "Cu₂CdGeSe₄ ends, before relaxing and in one cell of its face, in Cu, Se₂ at 1.3 Å, CdGe at 2.8 Å (the cut goes through a plane of Cu₂, and leaves it partly filled, with Cu)", "ScSe ends, before relaxing and in one cell of its face, in ScSe, ScSe at 2.7 Å"], "other_endings": [], "bonding": "shortest distance across 2.52 Å (Sc–Se, the film's atom first); contacts within 1.17 times their covalent radii and 0.7 Å of both atoms' shortest: Sc–Se 4.5 per nm² at 2.52–3.37 Å, Se–Cu 2.3 per nm² at 2.54–2.59 Å, Sc–Cu 3.0 per nm² at 2.91–3.13 Å", "structure": {"cell_A": [[11.508, 0.0, 0.0], [0.0, 11.508, 0.0], [0.0, 0.0, 48.0]], "symbols": "Cu Se Se Cd Ge Se Se Cu Cu Se Se Cd Ge Se Se Cu Cu Se Se Cd Ge Se Se Cu Cu Se Se Cd Ge Se Se Cu Cu Se Se Cd Ge Se Se Cu Cu Se Se Cd Ge Se Se Cu Cu Se Se Cd Ge Se Se Cu Cu Se Se Cd Ge Se Se Cu Cu Se Se Cd Ge Se Se Cu Cu Se Se Cd Ge Se Se Cu Cu Se Se Cd Ge Se Se Cu Cu Se Se Cd Ge Se Se Cu Cu Se Se Cd Ge Se Se Cu Cu Se Se Cd Ge Se Se Cu Cu Se Se Cd Ge Se Se Cu Cu Se Se Cd Ge Se Se Cu Sc Se Sc Se Sc Se Sc Se Sc Se Sc Se Sc Se Sc Se Sc Se Sc Se Sc Se Sc Se Sc Se Sc Se Sc Se Sc Se Sc Se Sc Se Sc Se Sc Se Sc Se Sc Se Sc Se Sc Se Sc Se Sc Se Sc Se Sc Se Sc Se Sc Se Sc Se Sc Se Sc Se Sc Se Sc Se Sc Se Sc Se Sc Se Sc Se Sc Se Sc Se Sc Se Sc Se Sc Se Sc Se", "substrate_atoms": 128, "positions_from_the_learned_potential_A": [[2.88, 0.01, 7.19], [1.17, 4.33, 7.24], [4.6, 1.44, 7.25], [2.87, 2.88, 8.7], [11.51, 11.51, 8.77], [4.41, 4.42, 10.26], [1.34, 1.33, 10.26], [5.75, 2.88, 11.51], [2.88, 5.75, 11.51], [4.2, 1.55, 12.77], [1.55, 4.2, 12.77], [0.0, 0.0, 14.27], [2.88, 2.88, 14.27], [1.55, 1.55, 15.76], [4.2, 4.2, 15.76], [2.88, 0.0, 17.03], [0.0, 2.88, 17.03], [1.33, 4.43, 18.29], [4.43, 1.33, 18.29], [2.88, 2.88, 19.79], [0.0, 0.0, 19.79], [4.43, 4.43, 21.28], [1.33, 1.33, 21.28], [5.95, 3.05, 22.54], [2.87, 5.75, 22.53], [4.32, 1.61, 23.59], [1.6, 4.23, 23.89], [0.27, 0.38, 24.81], [3.11, 2.87, 25.19], [2.0, 1.38, 26.55], [4.58, 3.84, 26.87], [11.44, 2.01, 27.51], [2.88, 5.77, 7.19], [1.17, 10.08, 7.24], [4.6, 7.19, 7.25], [2.87, 8.63, 8.7], [11.51, 5.75, 8.77], [4.41, 10.18, 10.26], [1.34, 7.08, 10.26], [5.75, 8.63, 11.51], [2.88, 11.51, 11.51], [4.2, 7.3, 12.77], [1.55, 9.96, 12.77], [0.0, 5.75, 14.27], [2.88, 8.63, 14.27], [1.55, 7.3, 15.76], [4.2, 9.96, 15.76], [2.88, 5.75, 17.03], [0.0, 8.63, 17.03], [1.33, 10.18, 18.29], [4.43, 7.08, 18.29], [2.88, 8.63, 19.79], [0.0, 5.75, 19.79], [4.43, 10.18, 21.28], [1.33, 7.08, 21.28], [5.69, 8.58, 22.56], [2.87, 11.5, 22.55], [4.16, 7.27, 23.87], [1.46, 9.86, 23.63], [11.47, 5.66, 25.42], [2.71, 8.62, 25.22], [1.44, 7.42, 26.92], [3.79, 10.13, 26.6], [0.22, 9.38, 27.45], [8.63, 0.01, 7.19], [6.92, 4.33, 7.24], [10.36, 1.44, 7.25], [8.63, 2.88, 8.7], [5.75, 11.51, 8.77], [10.17, 4.42, 10.26], [7.09, 1.33, 10.26], [11.51, 2.88, 11.51], [8.63, 5.75, 11.51], [9.96, 1.55, 12.77], [7.3, 4.2, 12.77], [5.75, 0.0, 14.27], [8.63, 2.88, 14.27], [7.3, 1.55, 15.76], [9.96, 4.2, 15.76], [8.63, 0.0, 17.03], [5.75, 2.88, 17.03], [7.08, 4.43, 18.29], [10.18, 1.33, 18.29], [8.63, 2.88, 19.79], [5.75, 0.0, 19.79], [10.18, 4.43, 21.28], [7.08, 1.33, 21.28], [0.02, 2.89, 22.62], [8.7, 5.83, 22.51], [9.77, 1.69, 23.78], [7.38, 4.39, 23.9], [5.55, 11.22, 24.91], [8.31, 2.78, 25.49], [7.01, 11.48, 27.2], [10.17, 3.93, 26.96], [6.3, 2.18, 26.7], [8.63, 5.77, 7.19], [6.92, 10.08, 7.24], [10.36, 7.19, 7.25], [8.63, 8.63, 8.7], [5.75, 5.75, 8.77], [10.17, 10.18, 10.26], [7.09, 7.08, 10.26], [11.51, 8.63, 11.51], [8.63, 11.51, 11.51], [9.96, 7.3, 12.77], [7.3, 9.96, 12.77], [5.75, 5.75, 14.27], [8.63, 8.63, 14.27], [7.3, 7.3, 15.76], [9.96, 9.96, 15.76], [8.63, 5.75, 17.03], [5.75, 8.63, 17.03], [7.08, 10.18, 18.29], [10.18, 7.08, 18.29], [8.63, 8.63, 19.79], [5.75, 5.75, 19.79], [10.18, 10.18, 21.28], [7.08, 7.08, 21.28], [11.32, 8.47, 22.53], [8.6, 11.47, 22.58], [9.93, 7.23, 24.0], [7.39, 9.78, 23.77], [5.73, 5.78, 25.41], [8.84, 8.85, 25.59], [7.08, 7.42, 26.98], [10.43, 11.28, 27.13], [5.82, 9.34, 27.54], [6.76, 11.38, 40.44], [8.68, 9.47, 40.81], [8.68, 9.47, 38.02], [6.76, 11.38, 37.87], [6.77, 11.39, 35.22], [8.68, 9.48, 35.22], [8.7, 9.44, 32.53], [6.76, 11.38, 32.49], [6.74, 11.35, 29.69], [8.73, 9.44, 29.81], [10.6, 11.38, 40.44], [1.01, 9.47, 40.81], [1.01, 9.47, 38.02], [10.6, 11.38, 37.87], [10.6, 11.39, 35.22], [1.01, 9.48, 35.22], [1.01, 9.46, 32.56], [10.6, 11.4, 32.48], [10.63, 11.4, 29.63], [1.03, 9.48, 29.85], [2.93, 11.38, 40.44], [4.85, 9.47, 40.81], [4.85, 9.47, 38.02], [2.93, 11.38, 37.87], [2.93, 11.39, 35.22], [4.85, 9.48, 35.22], [4.84, 9.46, 32.56], [2.92, 11.39, 32.46], [2.94, 11.41, 29.74], [4.8, 9.41, 29.85], [6.76, 7.55, 40.44], [8.68, 5.63, 40.81], [8.68, 5.63, 38.02], [6.76, 7.55, 37.87], [6.77, 7.56, 35.22], [8.68, 5.64, 35.22], [8.68, 5.63, 32.52], [6.76, 7.55, 32.46], [6.83, 7.56, 29.6], [8.66, 5.64, 29.8], [10.6, 7.55, 40.44], [1.01, 5.63, 40.81], [1.01, 5.63, 38.02], [10.6, 7.55, 37.87], [10.6, 7.56, 35.22], [1.01, 5.64, 35.22], [1.02, 5.62, 32.47], [10.61, 7.54, 32.55], [10.64, 7.51, 29.95], [0.98, 5.54, 29.71], [2.93, 7.55, 40.44], [4.85, 5.63, 40.81], [4.85, 5.63, 38.02], [2.93, 7.55, 37.87], [2.93, 7.56, 35.22], [4.85, 5.64, 35.22], [4.84, 5.64, 32.48], [2.92, 7.54, 32.45], [2.82, 7.48, 29.69], [4.87, 5.69, 29.73], [6.76, 3.71, 40.44], [8.68, 1.79, 40.81], [8.68, 1.79, 38.02], [6.76, 3.71, 37.87], [6.77, 3.72, 35.22], [8.68, 1.8, 35.22], [8.67, 1.82, 32.54], [6.75, 3.72, 32.54], [6.72, 3.72, 29.94], [8.64, 1.8, 29.82], [10.6, 3.71, 40.44], [1.01, 1.79, 40.81], [1.01, 1.79, 38.02], [10.6, 3.71, 37.87], [10.6, 3.72, 35.22], [1.01, 1.8, 35.22], [1.02, 1.81, 32.54], [10.59, 3.71, 32.46], [10.49, 3.72, 29.61], [1.02, 1.85, 29.82], [2.93, 3.71, 40.44], [4.85, 1.79, 40.81], [4.85, 1.79, 38.02], [2.93, 3.71, 37.87], [2.93, 3.72, 35.22], [4.85, 1.8, 35.22], [4.84, 1.8, 32.51], [2.93, 3.72, 32.46], [3.04, 3.74, 29.74], [4.84, 1.77, 29.79]], "relaxed_positions_A": [[2.88, 0.01, 7.19], [1.17, 4.33, 7.24], [4.6, 1.44, 7.25], [2.87, 2.88, 8.7], [11.51, 11.51, 8.77], [4.41, 4.42, 10.26], [1.34, 1.33, 10.26], [5.75, 2.88, 11.51], [2.88, 5.75, 11.51], [4.2, 1.55, 12.77], [1.55, 4.2, 12.77], [0.0, 0.0, 14.27], [2.88, 2.88, 14.27], [1.55, 1.55, 15.76], [4.2, 4.2, 15.76], [2.88, 0.0, 17.03], [0.0, 2.88, 17.03], [1.33, 4.43, 18.29], [4.43, 1.33, 18.29], [2.88, 2.88, 19.79], [0.0, 0.0, 19.79], [4.43, 4.43, 21.28], [1.33, 1.33, 21.28], [5.94, 3.04, 22.53], [2.87, 5.75, 22.52], [4.31, 1.61, 23.59], [1.6, 4.23, 23.87], [0.24, 0.34, 24.83], [3.09, 2.88, 25.19], [1.98, 1.38, 26.55], [4.57, 3.85, 26.85], [11.39, 1.98, 27.47], [2.88, 5.77, 7.19], [1.17, 10.08, 7.24], [4.6, 7.19, 7.25], [2.87, 8.63, 8.7], [11.51, 5.75, 8.77], [4.41, 10.18, 10.26], [1.34, 7.08, 10.26], [5.75, 8.63, 11.51], [2.88, 11.51, 11.51], [4.2, 7.3, 12.77], [1.55, 9.96, 12.77], [0.0, 5.75, 14.27], [2.88, 8.63, 14.27], [1.55, 7.3, 15.76], [4.2, 9.96, 15.76], [2.88, 5.75, 17.03], [0.0, 8.63, 17.03], [1.33, 10.18, 18.29], [4.43, 7.08, 18.29], [2.88, 8.63, 19.79], [0.0, 5.75, 19.79], [4.43, 10.18, 21.28], [1.33, 7.08, 21.28], [5.71, 8.58, 22.55], [2.87, 11.5, 22.53], [4.17, 7.26, 23.86], [1.46, 9.87, 23.62], [11.47, 5.67, 25.4], [2.72, 8.61, 25.21], [1.45, 7.42, 26.9], [3.81, 10.12, 26.6], [0.22, 9.36, 27.38], [8.63, 0.01, 7.19], [6.92, 4.33, 7.24], [10.36, 1.44, 7.25], [8.63, 2.88, 8.7], [5.75, 11.51, 8.77], [10.17, 4.42, 10.26], [7.09, 1.33, 10.26], [11.51, 2.88, 11.51], [8.63, 5.75, 11.51], [9.96, 1.55, 12.77], [7.3, 4.2, 12.77], [5.75, 0.0, 14.27], [8.63, 2.88, 14.27], [7.3, 1.55, 15.76], [9.96, 4.2, 15.76], [8.63, 0.0, 17.03], [5.75, 2.88, 17.03], [7.08, 4.43, 18.29], [10.18, 1.33, 18.29], [8.63, 2.88, 19.79], [5.75, 0.0, 19.79], [10.18, 4.43, 21.28], [7.08, 1.33, 21.28], [0.01, 2.89, 22.6], [8.68, 5.81, 22.5], [9.77, 1.69, 23.8], [7.38, 4.36, 23.89], [5.55, 11.22, 24.9], [8.3, 2.78, 25.53], [7.02, 11.49, 27.21], [10.18, 3.93, 26.98], [6.25, 2.16, 26.73], [8.63, 5.77, 7.19], [6.92, 10.08, 7.24], [10.36, 7.19, 7.25], [8.63, 8.63, 8.7], [5.75, 5.75, 8.77], [10.17, 10.18, 10.26], [7.09, 7.08, 10.26], [11.51, 8.63, 11.51], [8.63, 11.51, 11.51], [9.96, 7.3, 12.77], [7.3, 9.96, 12.77], [5.75, 5.75, 14.27], [8.63, 8.63, 14.27], [7.3, 7.3, 15.76], [9.96, 9.96, 15.76], [8.63, 5.75, 17.03], [5.75, 8.63, 17.03], [7.08, 10.18, 18.29], [10.18, 7.08, 18.29], [8.63, 8.63, 19.79], [5.75, 5.75, 19.79], [10.18, 10.18, 21.28], [7.08, 7.08, 21.28], [11.33, 8.48, 22.53], [8.61, 11.48, 22.58], [9.92, 7.22, 23.97], [7.4, 9.79, 23.76], [5.75, 5.79, 25.39], [8.86, 8.85, 25.58], [7.1, 7.42, 27.0], [10.41, 11.25, 27.16], [5.85, 9.34, 27.5], [6.76, 11.38, 40.49], [8.68, 9.46, 40.86], [8.68, 9.46, 38.07], [6.76, 11.38, 37.92], [6.76, 11.39, 35.27], [8.68, 9.47, 35.27], [8.72, 9.42, 32.55], [6.77, 11.37, 32.53], [6.75, 11.37, 29.71], [8.72, 9.44, 29.83], [10.59, 11.38, 40.49], [1.0, 9.46, 40.86], [1.01, 9.46, 38.07], [10.59, 11.38, 37.92], [10.6, 11.39, 35.27], [1.01, 9.47, 35.27], [1.0, 9.46, 32.55], [10.58, 11.4, 32.52], [10.62, 11.4, 29.67], [1.03, 9.48, 29.83], [2.92, 11.38, 40.49], [4.84, 9.46, 40.86], [4.84, 9.46, 38.07], [2.92, 11.38, 37.92], [2.92, 11.39, 35.27], [4.84, 9.47, 35.27], [4.81, 9.49, 32.55], [2.92, 11.39, 32.57], [2.94, 11.4, 29.91], [4.82, 9.43, 29.82], [6.76, 7.54, 40.49], [8.68, 5.62, 40.86], [8.68, 5.62, 38.07], [6.76, 7.54, 37.92], [6.76, 7.55, 35.27], [8.68, 5.63, 35.27], [8.68, 5.63, 32.54], [6.75, 7.55, 32.51], [6.8, 7.55, 29.61], [8.67, 5.64, 29.84], [10.59, 7.54, 40.49], [1.0, 5.62, 40.86], [1.01, 5.62, 38.07], [10.59, 7.54, 37.92], [10.6, 7.55, 35.27], [1.01, 5.63, 35.27], [1.0, 5.66, 32.47], [10.61, 7.54, 32.61], [10.64, 7.52, 30.0], [0.99, 5.57, 29.7], [2.92, 7.54, 40.49], [4.84, 5.62, 40.86], [4.84, 5.62, 38.07], [2.92, 7.54, 37.92], [2.92, 7.55, 35.27], [4.84, 5.63, 35.27], [4.84, 5.6, 32.47], [2.93, 7.54, 32.54], [2.86, 7.49, 29.82], [4.86, 5.68, 29.72], [6.76, 3.7, 40.49], [8.68, 1.79, 40.86], [8.68, 1.79, 38.07], [6.76, 3.7, 37.92], [6.76, 3.71, 35.27], [8.68, 1.8, 35.27], [8.64, 1.84, 32.55], [6.75, 3.73, 32.61], [6.72, 3.73, 30.0], [8.65, 1.81, 29.83], [10.59, 3.7, 40.49], [1.0, 1.79, 40.86], [1.01, 1.79, 38.07], [10.59, 3.7, 37.92], [10.6, 3.71, 35.27], [1.01, 1.8, 35.27], [1.04, 1.78, 32.53], [10.61, 3.71, 32.51], [10.53, 3.73, 29.63], [1.02, 1.84, 29.8], [2.92, 3.7, 40.49], [4.84, 1.79, 40.86], [4.84, 1.79, 38.07], [2.92, 3.7, 37.92], [2.92, 3.71, 35.27], [4.84, 1.8, 35.27], [4.84, 1.8, 32.51], [2.91, 3.72, 32.54], [3.01, 3.74, 29.84], [4.84, 1.78, 29.78]], "largest_force_eV_per_A": 0.033}, "notes_on_the_results": {"known_limit": "Against measurements of liquid metals on crystals with a gap, this method's works of separation did worse than predicting no change. They are those of ideal, clean faces, and can be many times the measured ones, above all on diamond, SiC and nitrides. Our DFT code often warns that a k-mesh, which is shifted off Γ, lacks the crystal's symmetry. For 107 bulk crystals with that warning, the HSE06 gaps were within 0.1 eV of VASP's. Its effect on the slabs is untested. ", "warnings": ["Cu₂CdGeSe₄'s bare levels, and so the dipole, are those of its partly filled plane, and may be far from a real surface's. So may the line-up, where the crystals hardly bond.", "The Fermi level has reached r²SCAN's own conduction band, whose carriers hold it back, so the barriers are less sure. The edges are read just behind the relaxed atoms.", "The joined cell has rearranged, moving an atom of Se in Cu₂CdGeSe₄ by 1.6 Å, and another search could end elsewhere."]}, "run_times": ["structure search with the learned potential PET-MAD and D3 (218 atoms): 415 s on 16 vCPUs (AMD EPYC).", "r²SCAN+rVV10 potentials and edges of a bulk crystal in our DFT code (8 atoms): 15 s on 16 vCPUs (AMD EPYC).", "HSE06 band edges of a bulk crystal in our DFT code (8 atoms): 19 s on 16 vCPUs (AMD EPYC).", "r²SCAN+rVV10 relaxation of a slab in our DFT code, 3 runs (90 to 218 atoms): 132 to 932 s each on 16 vCPUs (Intel Xeon).", "r²SCAN+rVV10 single point of a slab in our DFT code (218 atoms): 652 s on 60 vCPUs (Intel Xeon).", "r²SCAN+rVV10 single point of a slab in our DFT code, 2 runs (90 to 128 atoms): 184 to 368 s each on 16 vCPUs (AMD EPYC, Intel Xeon)."]}